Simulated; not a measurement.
{"series": "The size of Cd on a site of In in crystals with a gap, at the charge -1", "what_changes": "the host", "about": "These values are gathered from the members' own records, and the series may have further members that aren't given here. A pair of members is compared in the methods that have both. The methods disagree on it if two put it in opposite orders, each by more than any stated margin, and it's otherwise too close to tell if one is within that margin. Signs are counted likewise. A percentage is null where the mean size is within the margin. Agreement between methods doesn't show that they're right.", "quantities": [{"quantity": "the relaxation volume with the Fermi level tied to the valence band's edge, in Å³", "methods_and_checks": ["Plane-wave PAW DFT, from supercells' stresses, with each method on its own lattice. Against measurements, and as a share of their mean size, HSE06 missed the volumes of 12 dopants in Si, Ge, GaAs and diamond by 20% on average, the pressure shifts of 16 levels in Si, Ge, GaAs and InP by 19%, and the traceless dipoles of 6 defects in Si and diamond by 26%, with every clear sign right. Most of those levels' shifts are largely the band's own. No other host was checked, and so no oxide or nitride."], "members": [{"member": "bixbyite In2O3", "HSE06": 4.3, "DD-r²SCAN": 4.1, "r²SCAN": 3.8}, {"member": "zinc-blende InP", "HSE06": -0.2, "DD-r²SCAN": -0.5, "r²SCAN": -0.8}], "agreement": {"margin": 0.7, "all methods": {"on_each_member's_sign": {"agree": 1, "disagree": 0, "too_close_to_tell": 1}, "on_each_pair's_order": {"agree": 1, "disagree": 0}}, "DD-r²SCAN against HSE06": {"on_each_member's_sign": {"agree": 1, "disagree": 0, "too_close_to_tell": 1}, "on_each_pair's_order": {"agree": 1, "disagree": 0}, "mean_difference": -0.25, "mean_absolute_difference_as_percent_of_the_mean_size": 11.1, "mean_absolute_difference_in_changes_between_members_as_percent_of_their_mean_size": 2.2}, "r²SCAN against HSE06": {"on_each_member's_sign": {"agree": 1, "disagree": 0, "too_close_to_tell": 1}, "on_each_pair's_order": {"agree": 1, "disagree": 0}, "mean_difference": -0.55, "mean_absolute_difference_as_percent_of_the_mean_size": 24.4, "mean_absolute_difference_in_changes_between_members_as_percent_of_their_mean_size": 2.2}}}]}